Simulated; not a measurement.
{"film": "amorphous InGaZnO₄ (cooled at 270 K/ps)", "defect": "an added N₂ molecule", "series": "N₂ molecules in amorphous InGaZnO₄ (cooled at 270 K/ps), from site to site", "method": "Plane-wave PAW DFT in our DFT code, at the one k-point (¼, ¼, ¼) and at the film's own fixed lattice. r²SCAN found the structures, with the middle of a smooth cutoff at 330 eV in the searches and then at 540 eV. HSE06, DD-PBE0 and HISS are single points at those structures, at 510 eV. DD-PBE0 has 1/ε∞ = 0.279 of exact exchange, by the film's calculated ε∞, and HISS is a double range-separated hybrid. An even number of electrons was relaxed without spin, and then tested for a lower magnetic state in r²SCAN, but not in the hybrids. \"HSE06, relaxed\" is no single point, but has each structure converged again in HSE06. At each charge DFT relaxed starting structures about the site. Where a first round of those gave a form of the wanted sort, with an even number of electrons, a learned potential proposed more. The lowest form of that sort was taken, which needn't be the lowest in the cell. Where hops were searched, it then settled, step by step, into any lower minimum that it reaches with its charge kept, either over less than 0.2 eV or, if that minimum is no hop away, by a way no higher than its lowest hop. The film wasn't annealed about it. Only whole, neutral N₂ was searched. The first starts lay within about 3.5 Å of the chosen O, and were followed wherever they relaxed to. No dispersion correction was added, which would lower a molecule's energy in the film. Its turning and rattling are treated as harmonic vibrations, which is crude in a wide void. A formation energy counts from the free molecule at rest. The edges are from a 2×2×2 mesh through Γ. Electrons that spread over more than a quarter of the atoms are the band's, and give no value. Atoms' charges and spins, lengths and harmonic wavenumbers are r²SCAN's, the last with all but the defect's own atoms held. A free energy adds the ideal gases, those atoms' modes and an O₂'s spin states, less the chosen O's three modes for each O of the film that those atoms include or replace, and no other change in the film's vibrations or edges. To see whether the glass itself had relaxed, each of r²SCAN's forms was undone and relaxed, which can miss a gain. A form one hop away wasn't, and may include one. It's the end of a hop that was recorded, and others may end lower. In, Ga and Zn count as bonded to O, F or N within 2.65, 2.35 and 2.5 Å, and to Cl within 0.35 more. Two anions are bonded within 2.1 Å, or 2.3 with Cl. A metal's count of O leaves out an added O₂. Its bond to O is broken or made if it passes that length by 0.15 Å on both sides. Coordinates are in Å from the middle of the defect's anions, or from the O that has most of a lone hole, as are a form's distances to the chosen site and to other forms. The film's change leaves out any atom that is added or taken out, with its bonds.", "film's_making": "The film is modelled by 8 cubic, periodic and stoichiometric cells of 168 atoms, with no surface and no hydrogen of their own. A learned potential cooled each from a melt, at 270 K/ps from 1,900 to 700 K, at no pressure. r²SCAN relaxed the cells to zero pressure, though a cube keeps a shear stress of about 1 GPa, and aged them: it put a vacancy (neutral, and +2) or a proton at each O, or a hydride beside each metal atom, relaxed, undid that and relaxed again, and kept any form that was over 0.04 eV lower with no O–O or metal–metal bond. A wider search can still find lower ones. A sputtered or ALD film isn't made so, and its structure may differ.", "known_errors": "At 30 sites of ten such defects in three compositions, r²SCAN's search was repeated with up to twice the starts and other random shakes. Of their 55 forms, 51 kept their energy within 0.05 eV. The other four differed by 0.3 to 0.5 eV (20 to 35% of r²SCAN's mean gap), two each way, so a search can miss a lower form. In cells four times as large, relaxed again in r²SCAN at the lower cutoff and with no new search, 55 formation energies moved by 0.13 eV, and 39 levels by 0.12 (root mean squares; both about 9% of that gap). Those of charged added O, of two holes and of two trapped electrons moved by up to 0.5. At the same structures, 16 r²SCAN levels differed in VASP by 0.04 eV, and 47 formation energies by 0.08 (root mean squares; 3 and 6% of that gap).", "lab_check": "No energy or level of this defect in an amorphous film was compared with a measurement, so those and their trends with composition are unchecked.", "cell": {"atoms": "In24 Ga24 Zn24 O96", "side_Å": 13.06, "film's_density_g/cm³": 5.75}, "site": "cell 1, site 74, an O that was chosen beside its cell's widest void", "cell's_gap_eV": {"r²SCAN": 1.52, "HSE06": 2.63, "DD-PBE0": 3.61, "HISS": 3.57, "HSE06, relaxed": 2.67}, "charges": [{"charge": "0", "starting_structures": "27", "it_is": "an N₂ molecule", "bonds": ["N–N at 1.093 Å"], "its_anions": [{"atom": "N", "its_metals_(and_how_many_O_each_has)": "none", "Bader_charge_e": -0.1}, {"atom": "N", "its_metals_(and_how_many_O_each_has)": "none", "Bader_charge_e": 0.04}], "from_the_chosen_site_Å": 2.64, "film's_change": {"furthest_move": "O by 0.49 Å", "bonds_made": "1 In–O and 1 Ga–O"}, "atoms_within_3.5_Å_xyz": "N -0.16 0.43 0.29; N 0.16 -0.43 -0.29; O -2.08 -1.66 0.61; O -2.02 -0.19 -2.03; O 0.58 2.31 -1.64; O 2.85 -0.51 -0.09; O 1.02 -1.81 2.06; In 0.02 3.10 0.25; In -0.98 -1.56 2.63; O 1.56 2.42 1.51; In -1.34 1.87 -2.38; Ga 2.45 -2.03 0.93; Ga -3.09 -0.95 -0.75; Zn 2.56 -1.20 -1.88", "its_own_atoms'_wavenumbers_cm⁻¹": [2404, 222, 197, 188, 139, 94], "formation_energy_eV": {"r²SCAN": 0.47, "HSE06": 0.89, "DD-PBE0": 0.87, "HISS": 0.87, "HSE06, relaxed": 0.89}, "to_add_for_a_free_energy_eV": {"against": "1 bar of N₂", "100 °C": 0.58}}], "note_on_the_runs": "A run of rough relaxations has up to four, with the time of all and the steps of the longest.", "run_times": ["rough r²SCAN relaxations of a search, in our DFT code, 8 runs (168 to 170 atoms): 274 to 687 s each on 4 vCPUs (AMD EPYC, Intel Xeon).", "relaxations with a learned potential, and not DFT (170 atoms): 7 s on one shared H100.", "r²SCAN relaxation and single point, in our DFT code (170 atoms): 260 s on 8 vCPUs (AMD EPYC).", "single points in HSE06, DD-PBE0, HISS, with the search for lower states, in our DFT code (170 atoms): 51 s on one H100.", "HSE06 relaxation and single point, in our DFT code (170 atoms): 24 s on one H100.", "r²SCAN force constants by finite differences, in our DFT code, 2 runs (168 to 170 atoms): 176 to 1,317 s each on 8 vCPUs (AMD EPYC, Intel Xeon).", "the molecule N₂ in each method, with its modes, in our DFT code (2 atoms): 132 s on 8 vCPUs (AMD EPYC).", "rough r²SCAN relaxations of a search, in our DFT code (168 atoms): 43 s on 8 vCPUs (AMD EPYC).", "r²SCAN relaxation and single point, in our DFT code (168 atoms): 14 s on one H100.", "single points in HSE06, DD-PBE0, HISS, with the search for lower states, in our DFT code (168 atoms): 38 s on one H200.", "HSE06 relaxation and single point, in our DFT code (168 atoms): 26 s on one H200.", "single points in r²SCAN, HSE06, DD-PBE0, HISS, with the search for lower states, in our DFT code (168 atoms): 129 s on one H100.", "single points in HSE06, with the search for lower states, in our DFT code (168 atoms): 36 s on one H200."]}